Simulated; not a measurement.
{"reaction": "RuF5 + Si2H6 → Ru(SiH3)F4 + SiH3F", "what": "Silylation in the gas: F on Ru changes places with SiH3 on the Si of Si2H6.", "about": "One reaction of two uncharged molecules in the gas. The first is a precursor for atomic layer or chemical vapour deposition, a fragment of one or the product of its earlier exchanges, and the other a co-reactant, etchant, by-product or radical that it may meet. Such reactions run where doses overlap, and are only analogues of those on a surface. The reaction was listed by rule, so the same pair may react faster in another way, and its molecules may never have been made. Each is taken as a monomer, though some, such as BH3 and many of Al's, dimerise. Formulas show which atoms are joined, and no multiple bonds.", "method": {"program": "PySCF 2.15.1, in Gaussian basis sets with density fitting. Elements beyond Kr have scalar-relativistic core potentials, and lighter ones no relativity.", "search": "The learned potential OrbMol-v2 searched each molecule's shapes, conformers and spins. It sought the path from random guesses with the bonds half made, and by drawing the free molecules together, and followed each saddle down on both sides. Isomers of one complex are taken to interconvert freely.", "structures": "The lowest few forms of each molecule and the lowest path's saddles were relaxed in ωB97X-D3(BJ), in def2-TZVP with def2-SVP on C and H. So were that path's intermediates, and the reactants' complex and the deepest one where the potential binds them by over 34 kJ/mol, in one whole spin. That functional also gave the harmonic vibrations (by finite differences), the dipoles, the Mayer bond orders and the Hirshfeld charges, whose free atoms are spherical, spin-restricted Hartree–Fock ones.", "energies": "Single points on those structures in def2-TZVPD, with no counterpoise correction. ωB97M-V is the main method, and each molecule has the spin that is lowest in it. Open shells are unrestricted, and so is a singlet saddle, pair's complex or molecule with a partly filled d shell, where ωB97X-D3(BJ) finds that lower. Those states were tested for stability only in that functional, from which the others start. The d⁰ molecules of Cr, Ru and Os were tested too, unless a doubt says otherwise, but are taken as open shells only where all four functionals prefer that by 8 kJ/mol or more, since exact exchange favours it. Other singlet molecules are restricted and untested. r²SCAN has no exact exchange, and usually puts barriers too low. Spin–orbit coupling is left out, but for the levels of free O, OH and halogen atoms, which are from separate first-order PBE0 runs in our DFT code.", "thermal_terms": "Ideal gases at 1 bar, of rigid rotors with unscaled harmonic vibrations, each in one conformer. The entropy of modes under about 100 cm⁻¹ is damped by Grimme's formula. All the methods share these terms."}, "known_errors": ["Against measurements on small molecules, ωB97M-V missed three of our five marks. Its reaction enthalpies are off by 7 kJ/mol on average (8%) in 27 cases with no transition metal, which passed, and by 20 (24%) in 14 with one, which missed. Its 16 rates of abstraction are off threefold on average, which passed. Its 12 other rates are off twentyfold, and their changes between like cases by 106%, which missed. The worst are its only two of transition metals: Ti(NMe2)4 with NH3 is ten million times too slow, for no known reason, and Fe(CO)4 with H2, which changes spin, 20,000 times too fast. Its 20 activation energies are off by 7 kJ/mol (42%), which missed. In that order CCSD(T), which lacks that Ti case, is off by 6%, 16%, elevenfold, eightfold and 21%. Four more cases have no calculated rate. Nearly all the rates are of silanes and germanes, and none is of Mo, W, Ru, Rh or Ir, nor of an exchange between centres, a silylation, an addition to an oxo or a transfer of O.", "In 47 random cases with a rate, most of them small, a separate search from other random starts gave one over ten times higher in 1 (2%), by 300,000 times, and over ten times lower in 2.", "DFT refines only the potential's lowest saddle for a stage, unless that fails. "], "molecules": {"RuF5": {"spin": "quartet", "reacting_bonds": ["Ru–F 1.83 Å, order 0.89"], "charges_e": ["Ru +1.02"], "dipole_D": 0.68, "symmetry_number": 4}, "Si2H6": {"spin": "singlet", "reacting_bonds": ["Si–Si 2.33 Å, order 0.95"], "charges_e": ["Si +0.20"], "dipole_D": 0.0, "symmetry_number": 6}, "Ru(SiH3)F4": {"search": "This form is from a further search, which tried other starts in this spin. It's 66 kJ/mol under the first search's in ωB97M-V, from which the path was sought.", "spin": "quartet", "other_spins_over_it_kJ_mol": {"doublet, as one determinant that mixes spins (⟨S²⟩ is 1.61 in ωB97M-V), so the pure spin's gap can be far from this": {"ωB97M-V": 66.4, "PW6B95-D3(BJ)": 57.9, "PBE0-D3(BJ)": 60.9, "r²SCAN-D4": 65.0}}, "reacting_bonds": ["Ru–Si 2.43 Å, order 0.83"], "charges_e": ["Ru +0.76"], "dipole_D": 3.1, "symmetry_number": 4}, "SiH3F": {"spin": "singlet", "reacting_bonds": ["Si–F 1.61 Å, order 1.06"], "charges_e": ["Si +0.43"], "dipole_D": 1.32, "symmetry_number": 3}}, "reaction_enthalpy_at_298_K_kJ_mol": {"ωB97M-V": -317.6, "PW6B95-D3(BJ)": -299.5, "PBE0-D3(BJ)": -281.3, "r²SCAN-D4": -258.4, "range": "59.2 kJ/mol, 20% of their mean size", "signs": "agree"}, "of_which_zero_point_kJ_mol": 2.5, "reaction_entropy_at_298_K_J_mol_K": 8.7, "ωB97M-V_reaction_free_energy_at_1_bar_kJ_mol": {"100 °C": -320.3, "200 °C": -320.1, "300 °C": -319.8, "400 °C": -319.2}, "paths": [{"whole_spin": "quartet", "tries": 240, "path": "None was found, which doesn't show that the reaction is slow.", "lowest_complexes_found": [{"what": "the reactants' complex", "enthalpy_over_the_free_reactants_at_298_K_kJ_mol": {"ωB97M-V": -82.1, "PW6B95-D3(BJ)": -84.0, "PBE0-D3(BJ)": -80.5, "r²SCAN-D4": -85.5, "range": "5.0 kJ/mol, 6% of their mean size", "signs": "agree"}, "entropy_at_298_K_J_mol_K": -151.8, "parting": ["Ru–F 1.85 Å, order 0.83", "Si–Si 2.33 Å, order 0.93"], "forming": ["Ru–Si 3.03 Å, order 0.23", "Si–F 3.06 Å, order 0.00"], "other_bonds_between_the_two": ["Ru–H 1.81 Å, order 0.37"], "charge_on_the_first_reactants_atoms_e": -0.19, "spin_on_them": 3.01}]}], "doubts": ["Some of these results are doubtful; see the notes after them."], "notes_on_the_results": {"doubts": ["In ωB97X-D3(BJ) Ru(SiH3)F4 has a quartet form at least 112 kJ/mol lower, in which a new F–Si bond has formed, so it may not last."]}, "run_times": ["search over shapes, conformers and spins, with the learned potential OrbMol-v2, 4 runs (5 to 9 atoms): 13 to 32 s each on 4 vCPUs (AMD EPYC, Intel Xeon).", "ωB97X-D3(BJ) relaxations and vibrations, and single points in four functionals, in PySCF (6 atoms): 4,537 s on 16 vCPUs (AMD EPYC).", "ωB97X-D3(BJ) relaxations and vibrations, and single points in four functionals, in PySCF, 2 runs (5 to 8 atoms): 30 to 60 s each on 4 vCPUs (AMD EPYC).", "ωB97X-D3(BJ) relaxations and vibrations, and single points in four functionals, in PySCF, 2 runs (9 atoms): 896 to 1,382 s each on 8 vCPUs (AMD EPYC, Intel Xeon).", "search for a reaction's path, with the learned potential OrbMol-v2, 4 runs (14 atoms): 291 to 627 s each on 16 vCPUs (AMD EPYC, Intel Xeon).", "ωB97X-D3(BJ) relaxation of a complex, its vibrations, and single points in four functionals, in PySCF (14 atoms): 1,416 s on 16 vCPUs (AMD EPYC)."]}